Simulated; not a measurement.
{"material": "Pnnm FeP₂(101) on Pnma Sb₂Se₃(100)", "family": "junctions of semiconductors and insulators", "design": {"substrate": "Sb2Se3", "film": "FeP2", "fit": 1}, "method": "One abrupt interface between two stoichiometric slabs in vacuum, at 0 K, with the film strained to the substrate. Indices are on the axes of each space group's standard setting. Each crystal was relaxed beforehand in r²SCAN+rVV10 in VASP. The learned potential PET-MAD ranked its faces and endings, and with D3 chose the arrangement, and but for magnetic metals and some other magnets set the film's thinning and inner displacements and each slab's far face, which DFT holds as they are. r²SCAN+rVV10 in our DFT code (PAW, 480 eV, dipole correction) relaxed up to 6 Å on each side of the interface, and the same atoms of each slab alone, for up to three pairs of endings. The values are those of the pair with the highest work of separation less the cost of its two cuts, which is the potential's less what the bare slabs gain in DFT. Band edges are those of the unstrained bulk crystals in HSE06, plus any spin–orbit shift from r²SCAN in VASP, lined up by the atoms' potentials in each slab's middle, and followed to the interface along any field there.", "check_against_measurements": {"summary": "The valence offsets were compared with published measurements on 103 pairs, whatever face was measured, and the conduction offsets on 40, many of them derived from measured gaps. They were 0.91 and 0.93 eV off (root mean square). Half of the valence offsets were within 0.38 eV, but 19 missed by over 1 eV, and the worst by 3.9 eV. Sorted afterwards, those with a face that is said to be made neutral by a partly filled plane, or with a warning of a field, did no better than predicting no change, and those with a gap of over 6 eV were about 1.2 eV off. The work and the dipole are unchecked. About a fifth of the library was added after this comparison: most of its magnets, ordered alloys and semimetals, every crystal of over 24 atoms, and those with Pr, Nd or a noble gas.", "properties": {"valence offset": {"bar": "missed, with a mean error in a change of 0.92 eV, against a bar of 0.35 and 1.76 for predicting no change", "least_change_taken_as_resolved": "0.95 eV"}, "conduction offset": {"bar": "missed, with a mean error in a change of 0.70 eV, against a bar of 0.35 and 1.42 for predicting no change", "least_change_taken_as_resolved": "0.95 eV"}}}, "warnings": ["Nothing tests how far the two crystals would react in time, or whether this interface could be grown. Other faces, endings or oxygen contents can give very different values."], "caution": "Some of these results are doubtful; see the notes after them.", "substrate": {"formula": "Sb2Se3", "space_group": "Pnma", "lattice_lengths_A": [11.993, 3.991, 11.636], "face": "(100)", "cells_in_the_ending": 1, "outer_planes_before_relaxing": "Se, SbSe at 0.9 Å, SbSe at 2.0 Å, SbSe at 3.0 Å", "on_the_relaxed_bare_face": "each element's outermost atom lies at a depth of 0.0 Å for Se and 0.9 Å for Sb", "hse06_gap_eV": 1.34, "r2scan_rvv10_gap_without_spin_orbit_coupling_eV": 1.12, "spin_orbit_coupling_included": true, "bare_ionisation_energy_eV": 5.47, "bare_electron_affinity_eV": 4.13}, "film": {"formula": "FeP2", "space_group": "Pnnm", "lattice_lengths_A": [4.918, 5.621, 2.711], "face": "(101)", "cells_in_the_ending": 1, "outer_planes_before_relaxing": "P₂, Fe₂ at 0.4 Å, P₂ at 0.8 Å, P₂ at 2.4 Å", "on_the_relaxed_bare_face": "each element's outermost atom lies at a depth of 0.0 Å for P and 0.4 Å for Fe", "note": "The lattice lengths are the unstrained crystal's, and the bare levels the strained film's.", "hse06_gap_eV": 1.61, "r2scan_rvv10_gap_without_spin_orbit_coupling_eV": 0.68, "spin_orbit_coupling_included": false, "bare_ionisation_energy_eV": 5.77, "bare_electron_affinity_eV": 4.15}, "fit": "3 cells of FeP₂(101) on 2 of Sb₂Se₃(100), with [11-1] along [010], in 92.9 Å² and 260 atoms; the film is strained by +0.5% and −2.4% in the plane and +0.6% along its normal", "values": {"valence_offset_eV": 0.16, "conduction_offset_eV": 0.43, "work_of_separation_J_per_m2": 0.76, "shortest_distance_across_A": 2.36, "interface_dipole_eV": 0.45, "alignment": "staggered (type II), with the lower conduction edge in Sb₂Se₃ and the higher valence edge in FeP₂"}, "standard_errors": {}, "definitions": {"valence_offset_eV": "The film's valence edge less the substrate's.", "conduction_offset_eV": "The film's conduction edge less the substrate's.", "work_of_separation_J_per_m2": "The energy to part the interface into two relaxed slabs, with the film still strained.", "shortest_distance_across_A": "The shortest distance between an atom of the substrate and one of the film.", "interface_dipole_eV": "How far joining raises the film's levels against the substrate's, from where a common vacuum level puts them."}, "search": ["the learned potential PET-MAD, with D3's dispersion, relaxed 32 placings, and has a work of separation of 0.70 J/m² for this one", "Sb₂Se₃ ends, before relaxing and in one cell of its face, in Se, SbSe at 0.9 Å, SbSe at 2.0 Å, SbSe at 3.0 Å", "FeP₂ ends, before relaxing and in one cell of its face, in P₂, Fe₂ at 0.4 Å, P₂ at 0.8 Å, P₂ at 2.4 Å"], "other_endings": [], "bonding": "shortest distance across 2.36 Å (Fe–Se, the film's atom first); contacts within 1.17 times their covalent radii and 0.7 Å of both atoms' shortest: Fe–Se 2.2 per nm² at 2.36–2.39 Å, P–Sb 2.2 per nm² at 2.73–2.77 Å", "structure": {"cell_A": [[-7.983, 0.0, 0.0], [-3.991, -11.636, 0.0], [0.0, 0.0, 60.48]], "symbols": "Se Sb Se Se Sb Sb Se Se Sb Se Se Sb Se Se Sb Sb Se Se Sb Se Se Sb Se Se Sb Sb Se Se Sb Se Se Sb Se Se Sb Sb Se Se Sb Se Se Sb Se Se Sb Sb Se Se Sb Se Se Sb Se Se Sb Sb Se Se Sb Se Se Sb Se Se Sb Sb Se Se Sb Se Se Sb Se Se Sb Sb Se Se Sb Se P P Fe Fe P P P P Fe Fe P P P P Fe Fe P P P P Fe Fe P P P P Fe Fe P P P P Fe Fe P P P P Fe Fe P P P P Fe Fe P P P P Fe Fe P P P P Fe Fe P P P P Fe Fe P P P P Fe Fe P P P P Fe Fe P P P P Fe Fe P P P P Fe Fe P P P P Fe Fe P P P P Fe Fe P P P P Fe Fe P P P P Fe Fe P P P P Fe Fe P P P P Fe Fe P P P P Fe Fe P P P P Fe Fe P P P P Fe Fe P P P P Fe Fe P P P P Fe Fe P P P P Fe Fe P P P P Fe Fe P P P P Fe Fe P P P P Fe Fe P P", "substrate_atoms": 80, "positions_from_the_learned_potential_A": [[-6.99, -9.42, 6.78], [-5.0, -11.11, 7.66], [-5.0, -6.36, 7.6], [-6.99, -1.55, 8.78], [-6.99, -7.59, 8.85], [-4.99, -3.76, 9.76], [-4.99, -10.14, 10.03], [-6.99, -5.22, 10.86], [-6.99, -0.42, 11.11], [-4.99, -2.25, 11.93], [-6.99, -8.07, 12.89], [-4.99, -6.26, 13.67], [-4.99, -11.0, 13.88], [-6.99, -4.33, 14.77], [-6.99, -9.64, 15.05], [-4.99, -2.0, 15.77], [-4.99, -7.3, 16.05], [-6.99, -0.63, 16.94], [-6.99, -5.38, 17.15], [-4.99, -3.57, 17.93], [-6.99, -9.39, 18.88], [-4.99, -11.2, 19.66], [-4.99, -6.45, 19.88], [-6.99, -1.49, 20.76], [-6.99, -7.81, 21.05], [-4.99, -3.82, 21.76], [-4.99, -10.15, 22.05], [-6.99, -5.18, 22.93], [-6.99, -0.44, 23.15], [-4.99, -2.25, 23.93], [-6.94, -8.08, 24.89], [-4.94, -6.18, 25.62], [-4.95, -10.98, 25.96], [-6.93, -4.35, 26.6], [-6.95, -9.48, 27.1], [-4.94, -1.67, 27.59], [-4.93, -7.34, 28.03], [-6.98, -0.61, 29.03], [-6.95, -5.48, 29.03], [-5.04, -3.57, 29.64], [-10.98, -9.42, 6.78], [-8.99, -11.11, 7.66], [-8.99, -6.36, 7.6], [-2.99, -1.55, 8.78], [-3.0, -7.59, 8.85], [-8.99, -3.76, 9.76], [-8.98, -10.14, 10.03], [-3.0, -5.22, 10.86], [-3.0, -0.42, 11.11], [-1.0, -2.25, 11.93], [-2.99, -8.07, 12.89], [-8.98, -6.26, 13.67], [-8.98, -11.0, 13.88], [-2.99, -4.33, 14.77], [-10.98, -9.64, 15.05], [-1.0, -2.0, 15.77], [-8.98, -7.3, 16.05], [-2.99, -0.63, 16.94], [-2.99, -5.38, 17.15], [-8.98, -3.57, 17.93], [-10.98, -9.39, 18.88], [-8.98, -11.2, 19.66], [-8.98, -6.45, 19.88], [-2.99, -1.49, 20.76], [-2.99, -7.81, 21.05], [-8.98, -3.82, 21.76], [-8.98, -10.15, 22.05], [-2.99, -5.18, 22.93], [-2.99, -0.44, 23.15], [-1.0, -2.25, 23.93], [-2.95, -8.09, 24.88], [-8.93, -6.17, 25.64], [-8.93, -10.95, 25.96], [-2.94, -4.33, 26.63], [-10.95, -9.49, 27.08], [-0.96, -1.7, 27.61], [-8.94, -7.35, 28.04], [-2.95, -0.66, 29.05], [-3.01, -5.4, 29.06], [-8.89, -3.7, 29.67], [-3.25, -0.54, 53.68], [-6.15, -9.38, 53.7], [-9.21, -11.37, 53.33], [-5.29, -11.31, 53.33], [-11.24, -10.46, 53.19], [-8.31, -1.64, 53.2], [-6.26, -11.33, 51.43], [-5.24, -8.46, 51.43], [-8.26, -2.64, 51.01], [-4.26, -10.41, 51.02], [-2.28, -1.76, 50.63], [-7.32, -0.72, 50.63], [-5.31, -10.43, 49.07], [-8.28, -11.45, 49.07], [-7.32, -1.76, 48.66], [-3.32, -9.51, 48.66], [-1.33, -0.84, 48.25], [-10.35, -11.45, 48.25], [-4.38, -9.52, 46.68], [-7.35, -10.55, 46.68], [-6.39, -0.85, 46.27], [-2.39, -0.85, 46.27], [-4.39, -11.57, 45.86], [-9.42, -10.55, 45.86], [-3.45, -8.62, 44.3], [-6.42, -9.65, 44.3], [-9.45, -11.58, 43.89], [-5.45, -11.58, 43.89], [-11.44, -10.67, 43.47], [-8.49, -1.89, 43.48], [-6.51, -11.59, 41.91], [-5.49, -8.74, 41.91], [-8.52, -2.92, 41.5], [-4.52, -10.68, 41.5], [-10.51, -9.76, 41.09], [-7.56, -0.98, 41.09], [-5.58, -10.69, 39.52], [-4.56, -7.84, 39.52], [-7.59, -2.02, 39.11], [-3.59, -9.78, 39.11], [-1.6, -1.1, 38.7], [-6.63, -0.08, 38.7], [-4.65, -9.79, 37.14], [-7.62, -10.81, 37.13], [-6.66, -1.12, 36.73], [-2.66, -1.12, 36.72], [-0.67, -0.2, 36.32], [-9.69, -10.82, 36.31], [-3.72, -8.89, 34.76], [-6.67, -9.92, 34.76], [-5.72, -0.25, 34.37], [-1.73, -0.23, 34.38], [-11.71, -10.95, 33.96], [-0.75, -2.17, 33.95], [-2.75, -0.15, 32.29], [-5.69, -9.01, 32.18], [-8.77, -10.92, 32.06], [-4.71, -10.97, 32.07], [-10.74, -10.1, 31.71], [-7.83, -1.24, 31.68], [-7.24, -4.42, 53.68], [-6.15, -1.62, 53.7], [-9.21, -3.62, 53.33], [-5.29, -3.55, 53.33], [-3.26, -2.7, 53.19], [-4.32, -5.52, 53.2], [-6.26, -3.58, 51.43], [-5.24, -0.71, 51.43], [-4.27, -6.52, 51.01], [-4.26, -2.65, 51.02], [-6.27, -5.64, 50.63], [-3.33, -4.59, 50.63], [-5.31, -2.67, 49.07], [-8.28, -3.7, 49.07], [-3.32, -5.64, 48.66], [-3.32, -1.76, 48.66], [-5.32, -4.72, 48.25], [-2.36, -3.69, 48.25], [-4.38, -1.77, 46.68], [-7.35, -2.79, 46.68], [-2.39, -4.73, 46.27], [-6.38, -4.73, 46.27], [-4.39, -3.81, 45.86], [-1.43, -2.79, 45.86], [-3.45, -0.86, 44.3], [-6.42, -1.89, 44.3], [-1.46, -3.83, 43.89], [-5.45, -3.83, 43.89], [-3.46, -2.91, 43.47], [-4.5, -5.76, 43.48], [-6.51, -3.84, 41.91], [-5.49, -0.99, 41.91], [-4.53, -6.8, 41.5], [-4.52, -2.92, 41.5], [-2.53, -2.0, 41.09], [-3.57, -4.86, 41.09], [-5.58, -2.93, 39.52], [-4.56, -0.08, 39.52], [-3.6, -5.9, 39.11], [-3.59, -2.02, 39.11], [-5.59, -4.98, 38.7], [-2.64, -3.96, 38.7], [-4.65, -2.03, 37.14], [-7.62, -3.06, 37.13], [-2.67, -5.0, 36.73], [-6.65, -5.0, 36.72], [-4.66, -4.08, 36.32], [-1.7, -3.06, 36.32], [-3.72, -1.13, 34.76], [-6.66, -2.16, 34.74], [-1.72, -4.11, 34.36], [-5.72, -4.11, 34.35], [-3.72, -3.18, 33.95], [-4.76, -6.06, 33.96], [-6.76, -4.1, 32.32], [-5.68, -1.25, 32.24], [-8.79, -3.18, 31.97], [-4.74, -3.24, 31.97], [-2.79, -2.29, 31.78], [-3.79, -5.2, 31.75], [-3.25, -8.3, 53.68], [-2.15, -5.5, 53.7], [-5.22, -7.5, 53.33], [-9.29, -7.43, 53.33], [-7.25, -6.58, 53.19], [-8.31, -9.4, 53.2], [-10.25, -7.46, 51.43], [-9.24, -4.58, 51.43], [-8.26, -10.4, 51.01], [-8.25, -6.53, 51.02], [-10.26, -9.52, 50.63], [-7.32, -8.47, 50.63], [-9.3, -6.55, 49.07], [-4.28, -7.58, 49.07], [-7.32, -9.51, 48.66], [-7.31, -5.64, 48.66], [-9.31, -8.59, 48.25], [-6.36, -7.57, 48.25], [-8.37, -5.64, 46.68], [-3.35, -6.67, 46.68], [-6.39, -8.61, 46.27], [-10.37, -8.61, 46.27], [-8.38, -7.69, 45.86], [-5.43, -6.67, 45.86], [-7.44, -4.74, 44.3], [-2.42, -5.77, 44.3], [-5.46, -7.71, 43.89], [-9.44, -7.71, 43.89], [-7.45, -6.79, 43.47], [-8.49, -9.64, 43.48], [-10.51, -7.72, 41.91], [-9.48, -4.87, 41.91], [-8.52, -10.68, 41.5], [-8.51, -6.8, 41.5], [-6.52, -5.88, 41.09], [-7.56, -8.74, 41.09], [-9.58, -6.81, 39.52], [-8.55, -3.96, 39.52], [-7.59, -9.78, 39.11], [-7.58, -5.9, 39.11], [-9.58, -8.86, 38.7], [-6.63, -7.84, 38.7], [-8.65, -5.91, 37.14], [-3.63, -6.94, 37.13], [-6.66, -8.87, 36.73], [-10.65, -8.87, 36.72], [-8.66, -7.96, 36.31], [-5.7, -6.95, 36.31], [-7.7, -5.02, 34.75], [-2.68, -6.05, 34.77], [-5.73, -8.01, 34.37], [-9.73, -7.99, 34.37], [-7.72, -7.08, 33.96], [-8.75, -9.93, 33.95], [-2.74, -7.96, 32.21], [-9.65, -5.17, 32.35], [-4.78, -7.06, 32.07], [-8.7, -7.1, 32.06], [-6.74, -6.22, 31.65], [-7.84, -9.02, 31.65]], "relaxed_positions_A": [[-6.99, -9.42, 6.78], [-5.0, -11.11, 7.66], [-5.0, -6.36, 7.6], [-6.99, -1.55, 8.78], [-6.99, -7.59, 8.85], [-4.99, -3.76, 9.76], [-4.99, -10.14, 10.03], [-6.99, -5.22, 10.86], [-6.99, -0.42, 11.11], [-4.99, -2.25, 11.93], [-6.99, -8.07, 12.89], [-4.99, -6.26, 13.67], [-4.99, -11.0, 13.88], [-6.99, -4.33, 14.77], [-6.99, -9.64, 15.05], [-4.99, -2.0, 15.77], [-4.99, -7.3, 16.05], [-6.99, -0.63, 16.94], [-6.99, -5.38, 17.15], [-4.99, -3.57, 17.93], [-6.99, -9.39, 18.88], [-4.99, -11.2, 19.66], [-4.99, -6.45, 19.88], [-6.99, -1.49, 20.76], [-6.99, -7.81, 21.05], [-4.99, -3.82, 21.76], [-4.99, -10.15, 22.05], [-6.99, -5.18, 22.93], [-6.99, -0.44, 23.15], [-4.99, -2.25, 23.93], [-6.94, -8.12, 24.89], [-4.91, -6.16, 25.65], [-4.96, -11.03, 25.95], [-6.95, -4.37, 26.57], [-6.97, -9.49, 27.1], [-4.95, -1.74, 27.6], [-4.95, -7.4, 28.02], [-7.02, -0.65, 29.1], [-6.98, -5.49, 29.04], [-5.05, -3.58, 29.65], [-10.98, -9.42, 6.78], [-8.99, -11.11, 7.66], [-8.99, -6.36, 7.6], [-2.99, -1.55, 8.78], [-3.0, -7.59, 8.85], [-8.99, -3.76, 9.76], [-8.98, -10.14, 10.03], [-3.0, -5.22, 10.86], [-3.0, -0.42, 11.11], [-1.0, -2.25, 11.93], [-2.99, -8.07, 12.89], [-8.98, -6.26, 13.67], [-8.98, -11.0, 13.88], [-2.99, -4.33, 14.77], [-10.98, -9.64, 15.05], [-1.0, -2.0, 15.77], [-8.98, -7.3, 16.05], [-2.99, -0.63, 16.94], [-2.99, -5.38, 17.15], [-8.98, -3.57, 17.93], [-10.98, -9.39, 18.88], [-8.98, -11.2, 19.66], [-8.98, -6.45, 19.88], [-2.99, -1.49, 20.76], [-2.99, -7.81, 21.05], [-8.98, -3.82, 21.76], [-8.98, -10.15, 22.05], [-2.99, -5.18, 22.93], [-2.99, -0.44, 23.15], [-1.0, -2.25, 23.93], [-2.97, -8.12, 24.87], [-8.9, -6.2, 25.64], [-8.96, -10.99, 25.97], [-2.97, -4.34, 26.61], [-10.97, -9.49, 27.07], [-0.98, -1.71, 27.61], [-8.94, -7.41, 28.02], [-2.98, -0.73, 29.1], [-3.02, -5.41, 29.09], [-8.91, -3.71, 29.69], [-3.26, -0.53, 53.71], [-6.15, -9.37, 53.72], [-9.22, -11.37, 53.36], [-5.3, -11.3, 53.36], [-11.25, -10.45, 53.22], [-8.32, -1.63, 53.23], [-6.27, -11.33, 51.46], [-5.25, -8.46, 51.46], [-8.27, -2.64, 51.04], [-4.27, -10.4, 51.05], [-2.29, -1.75, 50.66], [-7.33, -0.71, 50.66], [-5.32, -10.42, 49.1], [-8.28, -11.45, 49.1], [-7.32, -1.75, 48.69], [-3.33, -9.51, 48.69], [-1.34, -0.83, 48.27], [-10.36, -11.44, 48.28], [-4.39, -9.52, 46.71], [-7.35, -10.54, 46.71], [-6.39, -0.85, 46.3], [-2.4, -0.85, 46.3], [-4.4, -11.56, 45.89], [-9.43, -10.54, 45.89], [-3.46, -8.61, 44.32], [-6.42, -9.64, 44.32], [-9.46, -11.58, 43.91], [-5.46, -11.58, 43.91], [-11.45, -10.66, 43.5], [-8.5, -1.88, 43.5], [-6.52, -11.59, 41.94], [-5.49, -8.74, 41.94], [-8.53, -2.92, 41.53], [-4.53, -10.67, 41.53], [-10.52, -9.76, 41.11], [-7.57, -0.98, 41.12], [-5.59, -10.68, 39.55], [-4.56, -7.83, 39.55], [-7.6, -2.01, 39.14], [-3.6, -9.77, 39.14], [-1.61, -1.09, 38.72], [-6.64, -0.07, 38.73], [-4.66, -9.78, 37.16], [-7.63, -10.81, 37.16], [-6.67, -1.11, 36.75], [-2.67, -1.11, 36.75], [-0.68, -0.19, 36.34], [-9.7, -10.81, 36.33], [-3.72, -8.89, 34.78], [-6.68, -9.92, 34.78], [-5.71, -0.24, 34.36], [-1.73, -0.22, 34.37], [-11.69, -10.94, 33.97], [-0.76, -2.15, 33.97], [-2.73, -0.13, 32.31], [-5.66, -8.98, 32.23], [-8.76, -10.88, 32.05], [-4.68, -10.95, 32.06], [-10.73, -10.06, 31.66], [-7.81, -1.22, 31.65], [-7.25, -4.41, 53.71], [-6.15, -1.62, 53.72], [-9.22, -3.61, 53.36], [-5.3, -3.55, 53.36], [-3.27, -2.69, 53.22], [-4.33, -5.51, 53.23], [-6.27, -3.57, 51.46], [-5.25, -0.7, 51.46], [-4.28, -6.52, 51.04], [-4.27, -2.65, 51.05], [-6.28, -5.63, 50.66], [-3.34, -4.59, 50.66], [-5.32, -2.66, 49.1], [-8.28, -3.69, 49.1], [-3.33, -5.63, 48.69], [-3.33, -1.75, 48.69], [-5.33, -4.71, 48.27], [-2.37, -3.69, 48.28], [-4.39, -1.76, 46.71], [-7.35, -2.79, 46.71], [-2.4, -4.72, 46.3], [-6.39, -4.72, 46.3], [-4.4, -3.81, 45.89], [-1.44, -2.78, 45.89], [-3.46, -0.86, 44.32], [-6.42, -1.88, 44.32], [-1.47, -3.82, 43.91], [-5.46, -3.82, 43.91], [-3.47, -2.9, 43.5], [-4.5, -5.76, 43.5], [-6.52, -3.83, 41.94], [-5.49, -0.98, 41.94], [-4.53, -6.8, 41.53], [-4.53, -2.92, 41.53], [-2.54, -2.0, 41.11], [-3.57, -4.85, 41.12], [-5.59, -2.93, 39.55], [-4.56, -0.08, 39.55], [-3.6, -5.89, 39.14], [-3.6, -2.01, 39.14], [-5.6, -4.97, 38.72], [-2.64, -3.95, 38.73], [-4.66, -2.02, 37.16], [-7.63, -3.05, 37.16], [-2.67, -4.99, 36.75], [-6.66, -4.99, 36.75], [-4.67, -4.08, 36.35], [-1.72, -3.05, 36.34], [-3.72, -1.12, 34.78], [-6.67, -2.15, 34.77], [-1.72, -4.1, 34.36], [-5.72, -4.1, 34.36], [-3.72, -3.18, 33.99], [-4.76, -6.05, 34.0], [-6.74, -4.06, 32.33], [-5.66, -1.23, 32.27], [-8.79, -3.14, 31.97], [-4.71, -3.22, 31.99], [-2.78, -2.27, 31.78], [-3.76, -5.18, 31.75], [-3.26, -8.29, 53.71], [-2.16, -5.49, 53.72], [-5.23, -7.49, 53.36], [-9.29, -7.42, 53.36], [-7.26, -6.57, 53.22], [-8.32, -9.39, 53.23], [-10.26, -7.45, 51.46], [-9.24, -4.58, 51.46], [-8.27, -10.4, 51.04], [-8.26, -6.52, 51.05], [-10.27, -9.51, 50.66], [-7.33, -8.47, 50.66], [-9.31, -6.54, 49.1], [-4.29, -7.57, 49.1], [-7.32, -9.51, 48.69], [-7.32, -5.63, 48.69], [-9.32, -8.59, 48.27], [-6.36, -7.57, 48.28], [-8.38, -5.64, 46.71], [-3.36, -6.67, 46.71], [-6.39, -8.6, 46.3], [-10.38, -8.6, 46.3], [-8.39, -7.68, 45.89], [-5.43, -6.66, 45.89], [-7.45, -4.73, 44.32], [-2.43, -5.76, 44.32], [-5.46, -7.7, 43.91], [-9.45, -7.7, 43.91], [-7.46, -6.78, 43.5], [-8.5, -9.64, 43.5], [-10.51, -7.71, 41.94], [-9.49, -4.86, 41.94], [-8.53, -10.67, 41.53], [-8.52, -6.8, 41.53], [-6.53, -5.88, 41.11], [-7.57, -8.73, 41.12], [-9.58, -6.81, 39.55], [-8.56, -3.95, 39.55], [-7.6, -9.77, 39.14], [-7.59, -5.89, 39.14], [-9.59, -8.85, 38.72], [-6.64, -7.83, 38.73], [-8.65, -5.9, 37.16], [-3.63, -6.93, 37.16], [-6.67, -8.87, 36.75], [-10.65, -8.87, 36.75], [-8.66, -7.96, 36.34], [-5.7, -6.94, 36.33], [-7.71, -5.02, 34.78], [-2.68, -6.04, 34.8], [-5.72, -8.0, 34.38], [-9.72, -7.98, 34.38], [-7.71, -7.09, 33.99], [-8.76, -9.91, 33.97], [-2.72, -7.94, 32.25], [-9.63, -5.15, 32.38], [-4.75, -7.02, 32.08], [-8.67, -7.08, 32.07], [-6.73, -6.2, 31.67], [-7.82, -9.01, 31.63]], "largest_force_eV_per_A": 0.047}, "notes_on_the_results": {"warnings": ["Alone, the slab of FeP₂ has states deep in its gap, as a face that isn't fully reconstructed does. Its bare levels, the dipole and the work may therefore be far from a real surface's, and so may the line-up where the crystals hardly bond.", "The joined cell has next to no gap in r²SCAN, so the offsets depend on how the states there are filled."]}, "run_times": ["structure search with the learned potential PET-MAD and D3 (260 atoms): 409 s on 16 vCPUs (Intel Xeon).", "r²SCAN+rVV10 potentials and edges of a bulk crystal in our DFT code, 2 runs (6 to 20 atoms): 7 to 27 s each on 16 vCPUs (AMD EPYC).", "HSE06 band edges of a bulk crystal in our DFT code, 2 runs (6 to 20 atoms): 6 to 43 s each on 16 vCPUs (AMD EPYC).", "r²SCAN+rVV10 relaxation of a slab in our DFT code, 3 runs (80 to 260 atoms): 116 to 1,449 s each on 16 vCPUs (Intel Xeon).", "r²SCAN+rVV10 single point of a slab in our DFT code, 3 runs (80 to 260 atoms): 169 to 891 s each on 16 vCPUs (Intel Xeon)."]}